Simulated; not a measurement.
{"material": "R-3m Sb(0001) on I222 Ag₂BaSnSe₄(010)", "family": "metals on semiconductors and insulators", "design": {"substrate": "Ag2BaSnSe4", "film": "Sb", "fit": 1}, "method": "One abrupt interface between two stoichiometric slabs in vacuum, at 0 K, with the film strained to the substrate. Indices are on the axes of each space group's standard setting. Each crystal was relaxed beforehand in r²SCAN+rVV10 in VASP. The learned potential PET-MAD ranked its faces and endings, and with D3 chose the arrangement, and but for magnetic metals and some other magnets set the film's thinning and inner displacements and each slab's far face, which DFT holds as they are. r²SCAN+rVV10 in our DFT code (PAW, 480 eV, dipole correction) relaxed up to 6 Å on each side of the interface, and the same atoms of each slab alone, for up to three pairs of endings. The values are those of the pair with the highest work of separation less the cost of its two cuts, which is the potential's less what the bare slabs gain in DFT. Band edges are those of the unstrained bulk crystals in HSE06, plus any spin–orbit shift from r²SCAN in VASP, lined up by the atoms' potentials in each slab's middle, and followed to the interface along any field there.", "check_against_measurements": {"summary": "The barriers were compared with published measurements on 249 pairs, whatever face was measured and with a pair's two barriers related by its measured gap, and were 0.45 eV off for electrons and 0.53 for holes (root mean square), with the largest misses on wide gaps. Their differences between two substrates under one metal beat predicting none, though for electrons only narrowly without the gaps of over 5 eV, but those between two metals on one substrate didn't: they were 0.44 eV off against 0.38, though 70% of those measured at 0.2 eV or more had the right sign. The works were compared with those of 62 pairs, mostly from liquid drops on ceramics or glass and then raised by 28% (the median by which the solid metals' calculated surface energies exceed their liquids' measured surface tensions), and were 0.76 J/m² too high on average, most of all on nitrides, SiC and diamond, and their differences were worse than predicting none (1.04 against 0.54 J/m²). The dipole is unchecked. Where two metals' barriers were calculated to differ by 0.65 eV or more, the measured difference was typically a third of that, so a ranking of metals is the calculation's, and may not hold in real contacts. The 25 electron barriers that were calculated at 0.6 eV or less, with 1.5 eV or more for holes, were 0.5 eV too low on average. About a fifth of the library was added after this comparison: most of its magnets, ordered alloys and semimetals, every crystal of over 24 atoms, and those with Pr, Nd or a noble gas. Eleven electron barriers with those metals, seven of them Cr's, were then 0.77 eV off, or 0.43 without Cr on BN, which was 2.2 eV too low. Three more were stopped unfinished.", "properties": {"electron barrier": {"bar": "missed, with an error in a change of substrate of 0.63 eV, against a bar of 0.40 and 1.31 for predicting no change", "least_change_taken_as_resolved": "0.65 eV"}, "hole barrier": {"bar": "missed, with an error in a change of substrate of 0.80 eV, against a bar of 0.40 and 1.71 for predicting no change", "least_change_taken_as_resolved": "0.8 eV"}}, "failed": {"a barrier's change between two metals on one substrate": "an error of 0.44 eV, against a bar of 0.40 and 0.38 for predicting no change", "work of separation": "an error in a change of 1.04 J/m², against a bar of 0.45 and 0.54 for predicting no change"}}, "known_limit": "Against measurements of liquid metals on crystals with a gap, this method's works of separation did worse than predicting no change. They are those of ideal, clean faces, and can be many times the measured ones, above all on diamond, SiC and nitrides.", "warnings": ["Nothing tests how far the two crystals would react in time, or whether this interface could be grown. Other faces, endings or oxygen contents can give very different values."], "caution": "Some of these results are doubtful; see the notes after them.", "substrate": {"formula": "Ag2BaSnSe4", "space_group": "I222", "lattice_lengths_A": [7.139, 7.479, 8.349], "face": "(010)", "cells_in_the_ending": 1, "outer_planes_before_relaxing": "Se₂, Ag₂BaSn at 1.5 Å, Se₂ at 3.0 Å", "on_the_relaxed_bare_face": "each element's outermost atom lies at a depth of 0.0 Å for Se, 1.4 Å for Sn, 1.6 Å for Ag and 1.7 Å for Ba", "hse06_gap_eV": 0.87, "r2scan_rvv10_gap_without_spin_orbit_coupling_eV": 0.39, "spin_orbit_coupling_included": true, "bare_ionisation_energy_eV": 5.07, "bare_electron_affinity_eV": 4.19}, "film": {"formula": "Sb", "space_group": "R-3m", "lattice_lengths_A": [4.33, 4.33, 11.337], "face": "(0001)", "cells_in_the_ending": 1, "outer_planes_before_relaxing": "Sb, Sb at 1.5 Å", "note": "The lattice lengths are the unstrained crystal's, and the bare levels the strained film's.", "bare_work_function_eV": 4.02}, "fit": "4 cells of Sb(0001) on 1 of Ag₂BaSnSe₄(010), with [10-10] along [100], in 59.6 Å² and 80 atoms; the film is strained by −3.6% and −4.8% in the plane and +5.9% along its normal", "values": {"electron_barrier_eV": 0.11, "hole_barrier_eV": 0.76, "work_of_separation_J_per_m2": 0.28, "shortest_distance_across_A": 3.29, "interface_dipole_eV": -0.28}, "standard_errors": {"electron_barrier_eV": 0.2, "hole_barrier_eV": 0.2, "interface_dipole_eV": 0.2}, "definitions": {"electron_barrier_eV": "The substrate's conduction edge less the Fermi level.", "hole_barrier_eV": "The Fermi level less the substrate's valence edge.", "work_of_separation_J_per_m2": "The energy to part the interface into two relaxed slabs, with the film still strained.", "shortest_distance_across_A": "The shortest distance between an atom of the substrate and one of the film.", "interface_dipole_eV": "How far joining raises the film's levels against the substrate's, from where a common vacuum level puts them.", "standard_errors": "Rough allowances for tied endings, a field in a slab, charge in r²SCAN's bands or a semimetal's gap on the k-mesh. They aren't statistical, and leave out the method's own error."}, "search": ["the learned potential PET-MAD, with D3's dispersion, relaxed 32 placings, and has a work of separation of 0.30 J/m² for this one", "Ag₂BaSnSe₄ ends, before relaxing and in one cell of its face, in Se₂, Ag₂BaSn at 1.5 Å, Se₂ at 3.0 Å", "Sb ends, before relaxing and in one cell of its face, in Sb, Sb at 1.5 Å"], "other_endings": [], "bonding": "shortest distance across 3.29 Å (Sb–Se, the film's atom first); contacts within 1.17 times their covalent radii and 0.7 Å of both atoms' shortest: none", "structure": {"cell_A": [[7.139, 0.0, 0.0], [0.0, 8.349, 0.0], [0.0, 0.0, 51.2]], "symbols": "Se Se Ag Ag Ba Sn Se Se Se Se Ag Ag Ba Sn Se Se Se Se Ag Ag Ba Sn Se Se Se Se Ag Ag Ba Sn Se Se Se Se Ag Ag Ba Sn Se Se Se Se Ag Ag Ba Sn Se Se Sb Sb Sb Sb Sb Sb Sb Sb Sb Sb Sb Sb Sb Sb Sb Sb Sb Sb Sb Sb Sb Sb Sb Sb Sb Sb Sb Sb Sb Sb Sb Sb", "substrate_atoms": 48, "positions_from_the_learned_potential_A": [[1.4, 6.73, 6.6], [5.75, 1.61, 6.6], [3.74, 1.45, 8.14], [3.41, 6.89, 8.14], [0.0, 4.17, 8.25], [0.0, 0.0, 7.96], [5.6, 6.92, 9.47], [1.55, 1.43, 9.46], [5.04, 2.71, 10.42], [2.1, 5.64, 10.42], [0.0, 5.67, 11.88], [0.0, 2.68, 11.88], [3.57, 0.0, 11.88], [3.57, 4.17, 11.88], [2.1, 2.72, 13.36], [5.03, 5.63, 13.36], [1.46, 6.9, 14.14], [5.67, 1.45, 14.14], [3.57, 1.49, 15.62], [3.57, 6.86, 15.62], [0.0, 4.17, 15.62], [0.0, 0.0, 15.62], [5.67, 6.9, 17.09], [1.46, 1.45, 17.09], [5.03, 2.72, 17.88], [2.1, 5.63, 17.88], [0.0, 5.67, 19.36], [0.0, 2.68, 19.36], [3.57, 0.0, 19.36], [3.57, 4.17, 19.36], [2.1, 2.72, 20.83], [5.03, 5.63, 20.83], [1.46, 6.9, 21.62], [5.67, 1.45, 21.62], [3.57, 1.49, 23.08], [3.57, 6.86, 23.09], [7.14, 4.18, 23.07], [7.13, 8.35, 23.09], [5.66, 6.89, 24.57], [1.48, 1.46, 24.57], [5.07, 2.69, 25.47], [2.03, 5.65, 25.48], [7.04, 5.61, 26.86], [0.08, 2.69, 26.82], [3.56, 8.35, 26.76], [3.56, 4.17, 26.92], [2.1, 2.61, 28.34], [4.99, 5.74, 28.33], [2.9, 5.72, 44.6], [4.08, 7.81, 43.0], [5.25, 5.72, 40.54], [6.42, 7.81, 38.95], [4.05, 7.81, 36.56], [5.24, 5.71, 34.97], [2.84, 5.73, 32.47], [3.98, 7.89, 30.94], [2.9, 1.55, 44.6], [4.08, 3.63, 43.0], [5.25, 1.55, 40.54], [6.42, 3.63, 38.95], [4.05, 3.63, 36.56], [5.23, 1.54, 34.97], [2.81, 1.58, 32.57], [4.04, 3.61, 30.95], [6.46, 7.81, 44.6], [0.51, 1.55, 43.0], [1.68, 7.81, 40.54], [2.86, 1.54, 38.95], [0.49, 1.55, 36.56], [1.66, 7.8, 34.97], [6.39, 7.79, 32.51], [0.44, 1.53, 30.94], [6.46, 3.63, 44.6], [0.51, 5.72, 43.0], [1.68, 3.64, 40.54], [2.86, 5.72, 38.95], [0.49, 5.72, 36.56], [1.67, 3.63, 34.98], [6.43, 3.65, 32.51], [0.44, 5.72, 30.88]], "relaxed_positions_A": [[1.4, 6.73, 6.6], [5.75, 1.61, 6.6], [3.74, 1.45, 8.14], [3.41, 6.89, 8.14], [0.0, 4.17, 8.25], [0.0, 0.0, 7.96], [5.6, 6.92, 9.47], [1.55, 1.43, 9.46], [5.04, 2.71, 10.42], [2.1, 5.64, 10.42], [0.0, 5.67, 11.88], [0.0, 2.68, 11.88], [3.57, 0.0, 11.88], [3.57, 4.17, 11.88], [2.1, 2.72, 13.36], [5.03, 5.63, 13.36], [1.46, 6.9, 14.14], [5.67, 1.45, 14.14], [3.57, 1.49, 15.62], [3.57, 6.86, 15.62], [0.0, 4.17, 15.62], [0.0, 0.0, 15.62], [5.67, 6.9, 17.09], [1.46, 1.45, 17.09], [5.03, 2.72, 17.88], [2.1, 5.63, 17.88], [0.0, 5.67, 19.36], [0.0, 2.68, 19.36], [3.57, 0.0, 19.36], [3.57, 4.17, 19.36], [2.1, 2.72, 20.83], [5.03, 5.63, 20.83], [1.46, 6.9, 21.62], [5.67, 1.45, 21.62], [3.58, 1.49, 23.1], [3.55, 6.86, 23.1], [7.13, 4.18, 23.11], [7.13, 8.34, 23.09], [5.65, 6.91, 24.56], [1.48, 1.45, 24.55], [5.06, 2.7, 25.45], [2.03, 5.66, 25.47], [7.05, 5.61, 26.86], [0.05, 2.7, 26.8], [3.55, 8.36, 26.81], [3.54, 4.17, 26.93], [2.05, 2.64, 28.32], [4.99, 5.75, 28.3], [2.9, 5.72, 44.63], [4.09, 7.8, 43.04], [5.26, 5.72, 40.57], [6.43, 7.8, 38.99], [4.06, 7.8, 36.59], [5.23, 5.71, 35.01], [2.85, 5.74, 32.43], [4.0, 7.89, 30.92], [2.9, 1.54, 44.63], [4.09, 3.63, 43.04], [5.26, 1.54, 40.57], [6.43, 3.63, 38.99], [4.06, 3.63, 36.59], [5.24, 1.54, 35.0], [2.83, 1.56, 32.58], [4.06, 3.59, 30.95], [6.47, 7.8, 44.63], [0.52, 1.54, 43.04], [1.69, 7.81, 40.57], [2.86, 1.54, 38.99], [0.49, 1.54, 36.59], [1.66, 7.8, 35.01], [6.41, 7.75, 32.48], [0.45, 1.51, 30.96], [6.47, 3.63, 44.63], [0.52, 5.72, 43.04], [1.69, 3.63, 40.57], [2.86, 5.72, 38.99], [0.49, 5.72, 36.59], [1.67, 3.63, 35.01], [6.46, 3.65, 32.5], [0.47, 5.71, 30.83]], "largest_force_eV_per_A": 0.046}, "notes_on_the_results": {"warnings": ["The Fermi level has reached r²SCAN's own conduction band, whose carriers hold it back, so the barriers are less sure. The edges are read just behind the relaxed atoms.", "Sb has few states at its Fermi level, which its faces, strain or doping can therefore move, and it's calculated without spin–orbit coupling."]}, "run_times": ["structure search with the learned potential PET-MAD and D3 (80 atoms): 115 s on 16 vCPUs (AMD EPYC).", "r²SCAN+rVV10 potentials and edges of a bulk crystal in our DFT code (8 atoms): 8 s on 16 vCPUs (AMD EPYC).", "HSE06 band edges of a bulk crystal in our DFT code (8 atoms): 16 s on 16 vCPUs (AMD EPYC).", "r²SCAN+rVV10 relaxation of a slab in our DFT code, 3 runs (32 to 80 atoms): 54 to 86 s each on 16 vCPUs (AMD EPYC, Intel Xeon).", "r²SCAN+rVV10 single point of a slab in our DFT code (80 atoms): 310 s on 60 vCPUs (Intel Xeon).", "r²SCAN+rVV10 single point of a slab in our DFT code, 2 runs (32 to 48 atoms): 100 to 217 s each on 16 vCPUs (AMD EPYC, Intel Xeon)."]}